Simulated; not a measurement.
{"material": "amorphous Si₅₆La₂₇Al₁₇ oxynitride with 30% N", "family": "silicate, aluminate and oxynitride glasses", "design": {"Al": 17, "Mg": 0, "Sr": 0, "La": 27, "Y": 0, "Sc": 0, "Ta": 0, "Ti": 0, "nitrogen": 30}, "nominal_atomic_percent": {"Si": 21.98, "La": 10.6, "Al": 6.67, "O": 42.53, "N": 18.23}, "method": "One small cell of this glass, which a learned potential quenched from the melt. r²SCAN in the DFT code relaxed the atoms without spin, in a cell whose volume the potential had set, and HSE06 was run on the result. A gap lies between a cell's highest filled and lowest empty levels at Γ, so tail and defect states count. The formation energy is from the elements' crystals and O₂ and N₂ molecules, with no correction. The quench is many orders of magnitude faster than any real melt's, and the glass has no hydrogen or pores, so a deposited film may be denser or lighter. This composition may crystallise, unmix or lose nitrogen when it is really melted.", "check_against_measurements": "None of these values has been checked against measurements.", "atoms_in_the_cell": {"Al": 6, "La": 8, "N": 14, "O": 34, "Si": 17}, "shows_crystalline_order": false, "formation_energy_ev_per_atom": -2.608, "r2scan_gap_ev": 3.615, "hse06_gap_ev": 4.917, "relaxation": {"converged": true, "steps": 14, "energy_change_ev": -0.144, "largest_force_left_ev_per_angstrom": 0.061}, "structure_from_the_learned_potential": {"cubic_cell_side_angstrom": 10.195, "positions_angstrom": {"Al": [[5.615, 6.354, 1.293], [7.983, 1.378, 6.068], [6.398, 8.362, 9.676], [8.22, 3.589, 7.426], [2.4, 0.515, 5.084], [0.22, 4.391, 9.894]], "La": [[9.989, 2.627, 2.745], [9.353, 0.374, 9.635], [2.528, 5.6, 2.544], [6.249, 4.452, 4.543], [4.239, 4.986, 8.711], [5.699, 1.161, 8.557], [4.762, 8.623, 3.172], [8.803, 6.526, 2.029]], "N": [[7.768, 7.793, 6.336], [8.7, 4.028, 9.335], [3.954, 7.016, 0.847], [5.298, 5.978, 6.397], [2.781, 1.937, 2.001], [8.018, 0.957, 2.055], [2.49, 4.456, 6.764], [6.84, 9.289, 4.005], [1.057, 5.832, 8.879], [1.665, 9.856, 3.585], [2.105, 8.507, 9.285], [2.722, 7.166, 6.975], [0.198, 8.344, 7.766], [3.649, 3.667, 4.16]], "O": [[6.728, 2.451, 0.355], [9.244, 8.959, 2.914], [5.519, 2.338, 2.725], [0.852, 7.212, 2.958], [8.501, 1.699, 7.746], [3.274, 4.283, 0.681], [5.786, 6.159, 3.002], [1.209, 2.887, 10.022], [3.947, 0.85, 4.199], [6.221, 3.607, 8.419], [0.187, 4.745, 1.482], [7.788, 5.272, 6.933], [0.619, 0.623, 1.304], [0.029, 8.491, 5.195], [6.248, 5.017, 0.378], [8.838, 0.899, 4.591], [3.135, 9.526, 1.357], [9.764, 7.741, 0.214], [7.312, 9.785, 9.345], [2.405, 9.881, 6.635], [3.774, 2.199, 9.452], [6.732, 0.172, 6.482], [7.808, 3.543, 2.571], [0.175, 6.176, 6.27], [6.375, 6.987, 8.59], [5.049, 8.499, 5.803], [4.772, 9.145, 9.526], [3.527, 7.0, 4.37], [1.745, 2.111, 5.275], [6.734, 7.716, 1.069], [1.051, 4.447, 4.435], [7.099, 2.869, 5.948], [9.606, 3.634, 6.231], [8.787, 5.424, 4.237]], "Si": [[8.159, 10.137, 3.384], [3.48, 8.463, 0.101], [1.627, 5.794, 7.241], [1.982, 8.644, 7.545], [6.99, 2.262, 1.978], [2.022, 0.348, 2.039], [7.113, 3.894, 9.787], [2.756, 2.757, 0.395], [4.111, 7.078, 5.894], [3.962, 2.237, 3.294], [9.514, 7.752, 6.423], [2.347, 3.624, 5.297], [6.789, 6.501, 7.09], [6.657, 8.98, 5.645], [0.495, 8.625, 3.643], [9.846, 4.88, 5.286], [0.649, 7.485, 9.275]]}}, "structure_relaxed_by_dft": {"cubic_cell_side_angstrom": 10.195, "positions_angstrom": {"Al": [[5.668, 6.39, 1.229], [7.926, 1.405, 6.019], [6.438, 8.462, 9.665], [8.204, 3.587, 7.413], [2.39, 0.513, 5.092], [0.245, 4.373, 9.92]], "La": [[9.938, 2.65, 2.834], [9.225, 0.842, 9.71], [2.486, 5.602, 2.52], [6.187, 4.482, 4.476], [4.246, 4.917, 8.732], [5.639, 1.151, 8.494], [4.775, 8.582, 3.153], [8.793, 6.552, 2.081]], "N": [[7.773, 7.777, 6.346], [8.743, 3.823, 9.42], [3.978, 7.034, 0.887], [5.35, 5.93, 6.415], [2.788, 1.908, 1.985], [7.971, 0.94, 2.02], [2.498, 4.44, 6.733], [6.857, 9.246, 3.987], [1.089, 5.783, 8.862], [1.647, 9.878, 3.598], [2.126, 8.471, 9.28], [2.749, 7.159, 6.955], [0.231, 8.282, 7.773], [3.63, 3.667, 4.127]], "O": [[6.648, 2.419, 0.351], [9.267, 8.991, 2.901], [5.501, 2.314, 2.748], [0.828, 7.214, 3.062], [8.469, 1.728, 7.669], [3.26, 4.268, 0.699], [5.923, 6.188, 2.927], [1.211, 2.852, 10.019], [3.94, 0.853, 4.225], [6.273, 3.57, 8.399], [0.245, 4.752, 1.51], [7.883, 5.333, 7.176], [0.594, 0.631, 1.305], [10.182, 8.574, 5.232], [6.277, 5.029, 0.321], [8.786, 0.929, 4.542], [3.087, 9.492, 1.375], [9.81, 7.544, 0.251], [7.309, 9.902, 9.293], [2.43, 9.882, 6.652], [3.763, 2.235, 9.43], [6.708, 0.169, 6.435], [7.77, 3.534, 2.506], [0.19, 6.194, 6.232], [6.317, 7.092, 8.583], [5.079, 8.455, 5.776], [4.773, 9.2, 9.57], [3.603, 6.919, 4.367], [1.725, 2.107, 5.265], [6.763, 7.77, 1.033], [1.036, 4.432, 4.421], [7.106, 2.931, 5.901], [9.629, 3.659, 6.277], [8.761, 5.347, 4.252]], "Si": [[8.142, 10.122, 3.353], [3.49, 8.463, 0.113], [1.661, 5.787, 7.229], [1.986, 8.626, 7.545], [6.936, 2.243, 1.964], [1.993, 0.344, 2.034], [7.121, 3.846, 9.799], [2.749, 2.748, 0.401], [4.157, 7.026, 5.898], [3.939, 2.214, 3.293], [9.513, 7.743, 6.432], [2.329, 3.619, 5.266], [6.811, 6.504, 7.151], [6.675, 8.958, 5.631], [0.48, 8.654, 3.683], [9.858, 4.876, 5.298], [0.667, 7.442, 9.275]]}}, "run_times": ["a learned potential's quench at 7 K/ps in LAMMPS, 4 melts to a run, 4 runs (400 atoms): 4,439 to 5,002 s each on 4 vCPUs (AMD EPYC).", "a learned potential's quench of 6 small cells in LAMMPS (79 atoms): 218 s on 4 vCPUs (AMD EPYC).", "r²SCAN relaxation, 6 runs (79 atoms): 48 to 125 s each on 16 vCPUs (Intel Xeon).", "r²SCAN single point, 6 runs (79 atoms): 10 to 25 s each on 16 vCPUs (Intel Xeon).", "HSE06 single point, 6 runs (79 atoms): 18 to 32 s each on 16 vCPUs (Intel Xeon)."]}